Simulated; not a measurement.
{"material": "A monolayer of PbSnTe₂ (Sn and Te above, Pb and Te below), of SnS's type, with 180° walls", "series": ["180° walls in monolayers of SnS's type, with X and Te above, Pb and Te below: the element X changes", "180° walls in monolayers of SnS's type, with Sn and Te above, X and Te below: the element X changes", "180° walls in monolayers of SnS's type, with Sn and X above, Pb and X below: the element X changes"], "method": "Plane-wave PAW DFT in VASP, with static nuclei and no spin or spin–orbit coupling, for a free-standing layer. The layer's type of structure is assumed, and it may never have been made in that form. Stripes of the two polarities, with two uncharged walls along the first lattice vector, are relaxed in r²SCAN+rVV10, each on its own uniform layer's lattice, at 400 eV and 8×1 k-points in the wider cell. The starts aren't shaken, so a wall may be at a minimum or at the top of its barrier to motion, and no reconstruction was searched for. The FFT grids are set by hand, so that compared runs share them, and VASP warns wherever one is under its accurate size.", "definitions": "The layer has two puckered planes, in a rectangular cell of 4 atoms. Its polar shift is the metals' along x (armchair), against the chalcogens that they face across the layer. A wall's energy is half the stripes' over the uniform layer's in the same cell, per length, and is negative if stripes are preferred. It's a lone wall's only where the stripes reach nearly the whole uniform shift. Its width is twice the uniform shift over the steepest gradient between rows, and so can't be much under their spacing. This layer's rows alternate even with no walls, so for the width and the share each row's shift is scaled by its own uniform one. The share is then a mean over neighbouring rows.", "known_errors": ["These walls weren't checked against measurements. Their energy follows the depth of the polar well, which differs widely between the methods."], "doubts": ["Some of these results are doubtful; see the notes after them."], "walls that start on a row with an upper metal, in a period of 6 cells": {"the_stripes_vanish_in": ["r²SCAN+rVV10"]}, "walls that start on a row with an upper metal, in a period of 10 cells": {"energy_of_a_wall_meV_per_A": {"r²SCAN+rVV10": 6.17}, "share_of_the_uniform_shift_that_the_stripes_reach": {"r²SCAN+rVV10": 0.62}, "r²SCAN+rVV10": {"distance_between_walls_A": 22.8, "polar_shift_of_each_row_A": [0.0, 0.023, 0.08, 0.053, 0.125, 0.063, 0.125, 0.053, 0.08, 0.023, 0.0, -0.023, -0.08, -0.053, -0.125, -0.063, -0.125, -0.053, -0.08, -0.023], "polar_shifts_of_the_first_two_rows_with_no_walls_A": [0.176, 0.121]}}, "walls that start between two rows, in a period of 6 cells": {"the_stripes_vanish_in": ["r²SCAN+rVV10"]}, "walls that start between two rows, in a period of 10 cells": {"energy_of_a_wall_meV_per_A": {"r²SCAN+rVV10": 6.16}, "share_of_the_uniform_shift_that_the_stripes_reach": {"r²SCAN+rVV10": 0.6}, "r²SCAN+rVV10": {"distance_between_walls_A": 22.8, "polar_shift_of_each_row_A": [-0.026, 0.011, 0.056, 0.045, 0.113, 0.061, 0.126, 0.057, 0.093, 0.034, 0.026, -0.011, -0.056, -0.045, -0.113, -0.061, -0.126, -0.057, -0.093, -0.034], "polar_shifts_of_the_first_two_rows_with_no_walls_A": [0.176, 0.121]}}, "walls that start on a row with a lower metal, in a period of 6 cells": {"the_stripes_vanish_in": ["r²SCAN+rVV10"]}, "walls that start on a row with a lower metal, in a period of 10 cells": {"energy_of_a_wall_meV_per_A": {"r²SCAN+rVV10": 6.15}, "share_of_the_uniform_shift_that_the_stripes_reach": {"r²SCAN+rVV10": 0.59}, "r²SCAN+rVV10": {"distance_between_walls_A": 22.8, "polar_shift_of_each_row_A": [-0.04, 0.0, 0.04, 0.039, 0.1, 0.058, 0.123, 0.058, 0.1, 0.039, 0.04, 0.0, -0.04, -0.039, -0.1, -0.058, -0.123, -0.058, -0.1, -0.039], "polar_shifts_of_the_first_two_rows_with_no_walls_A": [0.176, 0.121]}}, "lower_wall_in_the_wider_stripes": {"r²SCAN+rVV10": "too close to tell"}, "r²SCAN+rVV10_structure_of_the_wider_stripes_with_walls_on_a_row_with_a_lower_metal": {"cell_A": [[4.6128, 0.0, 0.0], [0.0, 45.5832, 0.0], [0.0, 0.0, 18.0]], "fractional_positions": {"Sn": "0.0308 0.0000 0.5741; 0.0526 0.1000 0.5741; 0.0690 0.1999 0.5744; 0.0751 0.3000 0.5746; 0.0690 0.4001 0.5744; 0.0526 0.5000 0.5741; 0.0308 0.6000 0.5741; 0.0144 0.6999 0.5744; 0.0082 0.8000 0.5746; 0.0144 0.9001 0.5744", "Pb": "0.5417 0.0500 0.4224; 0.5496 0.1500 0.4225; 0.5538 0.2500 0.4227; 0.5538 0.3500 0.4227; 0.5496 0.4500 0.4225; 0.5417 0.5500 0.4224; 0.5337 0.6500 0.4225; 0.5295 0.7500 0.4227; 0.5295 0.8500 0.4227; 0.5337 0.9500 0.4225", "Te": "0.5417 0.0500 0.5874; 0.0395 0.0000 0.4121; 0.5411 0.1499 0.5875; 0.0439 0.1000 0.4121; 0.5413 0.2499 0.5878; 0.0472 0.2000 0.4125; 0.5413 0.3501 0.5878; 0.0485 0.3000 0.4127; 0.5411 0.4501 0.5875; 0.0472 0.4000 0.4125; 0.5417 0.5500 0.5874; 0.0439 0.5000 0.4121; 0.5422 0.6499 0.5875; 0.0395 0.6000 0.4121; 0.5420 0.7499 0.5878; 0.0361 0.7000 0.4125; 0.5420 0.8501 0.5878; 0.0349 0.8000 0.4127; 0.5422 0.9501 0.5875; 0.0361 0.9000 0.4125"}}, "notes_on_the_results": {"doubts": ["In r²SCAN+rVV10 even the wider stripes stay under 90% of the uniform shift, so the walls overlap. Their energy then isn't a lone wall's, and no width is given.", "No result for PBEsol: The layer has no polar well, and so no wall.", "No result for LDA: The layer has no polar well, and so no wall."]}, "run_times": ["r²SCAN+rVV10 relaxation in VASP, 4 runs (4 atoms): 189 to 963 s each on 16 vCPUs (AMD EPYC, Intel Xeon).", "r²SCAN+rVV10 relaxation in VASP, 14 runs (24 to 40 atoms): 889 to 14,099 s each on 32 vCPUs (AMD EPYC, Intel Xeon).", "PBEsol relaxation in VASP, 2 runs (4 atoms): 65 to 557 s each on 8 vCPUs (AMD EPYC, Intel Xeon).", "LDA relaxation in VASP, 2 runs (4 atoms): 65 to 644 s each on 8 vCPUs (AMD EPYC, Intel Xeon)."]}